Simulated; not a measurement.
{"material": "Fd-3m La₂Hf₂O₇(110) on F-43m SiC(110)", "family": "junctions of semiconductors and insulators", "design": {"substrate": "SiC", "film": "La2Hf2O7", "fit": 1}, "method": "One abrupt interface between two stoichiometric slabs in vacuum, at 0 K, with the film strained to the substrate. Indices are on the axes of each space group's standard setting. Each crystal was relaxed beforehand in r²SCAN+rVV10 in VASP. The learned potential PET-MAD ranked its faces and endings, and with D3 chose the arrangement, and but for magnetic metals and some other magnets set the film's thinning and inner displacements and each slab's far face, which DFT holds as they are. r²SCAN+rVV10 in our DFT code (PAW, 480 eV, dipole correction) relaxed up to 6 Å on each side of the interface, and the same atoms of each slab alone, for up to three pairs of endings. The values are those of the pair with the highest work of separation less the cost of its two cuts, which is the potential's less what the bare slabs gain in DFT. Band edges are those of the unstrained bulk crystals in HSE06, plus any spin–orbit shift from r²SCAN in VASP, lined up by the atoms' potentials in each slab's middle, and followed to the interface along any field there.", "check_against_measurements": {"summary": "The valence offsets were compared with published measurements on 103 pairs, whatever face was measured, and the conduction offsets on 40, many of them derived from measured gaps. They were 0.91 and 0.93 eV off (root mean square). Half of the valence offsets were within 0.38 eV, but 19 missed by over 1 eV, and the worst by 3.9 eV. Sorted afterwards, those with a face that is said to be made neutral by a partly filled plane, or with a warning of a field, did no better than predicting no change, and those with a gap of over 6 eV were about 1.2 eV off. The work and the dipole are unchecked. About a fifth of the library was added after this comparison: most of its magnets, ordered alloys and semimetals, every crystal of over 24 atoms, and those with Pr, Nd or a noble gas.", "properties": {"valence offset": {"bar": "missed, with a mean error in a change of 0.92 eV, against a bar of 0.35 and 1.76 for predicting no change", "least_change_taken_as_resolved": "0.95 eV"}, "conduction offset": {"bar": "missed, with a mean error in a change of 0.70 eV, against a bar of 0.35 and 1.42 for predicting no change", "least_change_taken_as_resolved": "0.95 eV"}}}, "known_limit": "Our DFT code often warns that a k-mesh, which is shifted off Γ, lacks the crystal's symmetry. For 107 bulk crystals with that warning, the HSE06 gaps were within 0.1 eV of VASP's. Its effect on the slabs is untested.", "warnings": ["Nothing tests how far the two crystals would react in time, or whether this interface could be grown. Other faces, endings or oxygen contents can give very different values."], "caution": "Some of these results are doubtful; see the notes after them.", "substrate": {"formula": "SiC", "space_group": "F-43m", "lattice_lengths_A": [4.35, 4.35, 4.35], "face": "(110)", "cells_in_the_ending": 1, "outer_planes_before_relaxing": "SiC, SiC at 1.5 Å", "on_the_relaxed_bare_face": "each element's outermost atom lies at a depth of 0.0 Å for C and 0.2 Å for Si", "hse06_gap_eV": 2.22, "r2scan_rvv10_gap_without_spin_orbit_coupling_eV": 1.68, "spin_orbit_coupling_included": false, "bare_ionisation_energy_eV": 6.72, "bare_electron_affinity_eV": 4.49}, "film": {"formula": "La2Hf2O7", "space_group": "Fd-3m", "lattice_lengths_A": [10.736, 10.736, 10.736], "face": "(110)", "cells_in_the_ending": 1, "outer_planes_before_relaxing": "O₂, LaHf at 0.3 Å, O₂ at 0.7 Å, La₂Hf₂O₆ at 2.2 Å (the cut goes through a plane of O₄, and leaves it partly filled, with O₂)", "on_the_relaxed_bare_face": "each element's outermost atom lies at a depth of 0.0 Å for O, 0.2 Å for La and 0.3 Å for Hf", "note": "The lattice lengths are the unstrained crystal's, and the bare levels the strained film's.", "hse06_gap_eV": 5.9, "r2scan_rvv10_gap_without_spin_orbit_coupling_eV": 4.76, "spin_orbit_coupling_included": true, "bare_ionisation_energy_eV": 6.66, "bare_electron_affinity_eV": 0.75}, "fit": "1 cell of La₂Hf₂O₇(110) on 6 of SiC(110), with [1-10] along [1-1-1], in 80.3 Å² and 254 atoms; the film is strained by −0.8% and −0.8% in the plane and +0.7% along its normal", "values": {"valence_offset_eV": -1.37, "conduction_offset_eV": 2.31, "work_of_separation_J_per_m2": 1.41, "shortest_distance_across_A": 1.67, "interface_dipole_eV": -1.43, "alignment": "straddling (type I), with the lower conduction edge in SiC and the higher valence edge in SiC"}, "standard_errors": {}, "definitions": {"valence_offset_eV": "The film's valence edge less the substrate's.", "conduction_offset_eV": "The film's conduction edge less the substrate's.", "work_of_separation_J_per_m2": "The energy to part the interface into two relaxed slabs, with the film still strained.", "shortest_distance_across_A": "The shortest distance between an atom of the substrate and one of the film.", "interface_dipole_eV": "How far joining raises the film's levels against the substrate's, from where a common vacuum level puts them."}, "search": ["the learned potential PET-MAD, with D3's dispersion, relaxed 32 placings, and has a work of separation of 1.43 J/m² for this one", "SiC ends, before relaxing and in one cell of its face, in SiC, SiC at 1.5 Å", "La₂Hf₂O₇ ends, before relaxing and in one cell of its face, in O₂, LaHf at 0.3 Å, O₂ at 0.7 Å, La₂Hf₂O₆ at 2.2 Å (the cut goes through a plane of O₄, and leaves it partly filled, with O₂)"], "other_endings": [], "bonding": "shortest distance across 1.67 Å (O–Si, the film's atom first); contacts within 1.17 times their covalent radii and 0.7 Å of both atoms' shortest: O–Si 2.5 per nm² at 1.67–1.68 Å, Hf–C 1.2 per nm² at 2.32 Å, La–C 3.7 per nm² at 2.95–3.03 Å, La–Si 1.2 per nm² at 3.06 Å", "structure": {"cell_A": [[6.152, 4.35, 0.0], [-6.152, 8.701, 0.0], [0.0, 0.0, 51.2]], "symbols": "Si C Si C Si C Si C Si C Si C Si C Si C Si C Si C Si C Si C Si C Si C Si C Si C Si C Si C Si C Si C Si C Si C Si C Si C Si C Si C Si C Si C Si C Si C Si C Si C Si C Si C Si C Si C Si C Si C Si C Si C Si C Si C Si C Si C Si C Si C Si C Si C Si C Si C Si C Si C Si C Si C Si C Si C Si C Si C Si C Si C Si C Si C Si C Si C Si C Si C Si C Si C Si C Si C Si C Si C O O La Hf O O La La Hf Hf O O O O O O O O O O La La Hf Hf O O O O La La Hf Hf O O O O O O O O O O La La Hf Hf O O O O La La Hf Hf O O O O O O O O O O La La Hf Hf O O O O La La Hf Hf O O O O O O O O O O La La Hf Hf O O O O La La Hf Hf O O O O O O O O La Hf O O", "substrate_atoms": 144, "positions_from_the_learned_potential_A": [[-1.54, 6.3, 6.78], [-3.08, 5.48, 6.54], [-3.08, 4.35, 8.01], [-1.54, 7.64, 8.05], [-1.54, 6.52, 9.62], [-3.08, 5.43, 9.6], [-3.08, 4.35, 11.14], [-1.54, 7.62, 11.14], [-1.54, 6.53, 12.68], [-3.08, 5.44, 12.68], [3.08, 8.7, 14.21], [-1.54, 7.61, 14.21], [-1.54, 6.53, 15.75], [-3.08, 5.44, 15.75], [3.08, 8.7, 17.29], [-1.54, 7.61, 17.29], [-1.53, 6.52, 18.81], [-3.08, 5.45, 18.81], [3.08, 8.68, 20.29], [-1.54, 7.61, 20.35], [-1.53, 6.49, 21.87], [-3.09, 5.46, 21.84], [3.07, 8.42, 23.01], [-1.56, 7.58, 23.42], [-1.54, 10.65, 6.78], [-3.08, 9.83, 6.54], [-3.08, 8.7, 8.01], [4.61, 3.29, 8.05], [-1.54, 10.87, 9.62], [-3.08, 9.79, 9.6], [-3.08, 8.7, 11.14], [4.61, 3.27, 11.14], [-1.54, 10.88, 12.68], [-3.08, 9.79, 12.68], [-3.08, 8.7, 14.21], [-1.54, 11.96, 14.21], [-1.54, 10.88, 15.75], [-3.08, 9.79, 15.75], [-3.08, 8.7, 17.29], [-1.54, 11.96, 17.29], [-1.54, 10.9, 18.84], [-3.07, 9.8, 18.83], [-3.07, 8.71, 20.34], [4.61, 3.27, 20.39], [-1.56, 10.94, 22.0], [-3.06, 9.81, 21.92], [-3.09, 8.46, 23.15], [4.6, 3.34, 23.47], [1.53, 1.95, 6.78], [-0.0, 1.13, 6.54], [-0.0, 0.0, 8.01], [1.54, 3.29, 8.05], [1.54, 2.17, 9.62], [-0.0, 1.08, 9.6], [-0.0, 0.0, 11.14], [1.54, 3.27, 11.14], [1.54, 2.18, 12.68], [-0.0, 1.09, 12.68], [0.0, 13.05, 14.21], [1.54, 3.26, 14.21], [1.54, 2.18, 15.75], [0.0, 1.09, 15.75], [-0.0, 13.05, 17.29], [1.54, 3.26, 17.29], [1.54, 2.18, 18.84], [0.0, 1.09, 18.83], [-0.0, 0.02, 20.37], [1.55, 3.25, 20.39], [1.56, 2.2, 22.0], [0.02, 1.12, 21.95], [-0.0, 12.81, 23.22], [1.58, 3.24, 23.49], [1.53, 6.3, 6.78], [-0.0, 5.48, 6.54], [-0.0, 4.35, 8.01], [1.54, 7.64, 8.05], [1.54, 6.52, 9.62], [-0.0, 5.43, 9.6], [-0.0, 4.35, 11.14], [1.54, 7.62, 11.14], [1.54, 6.53, 12.68], [-0.0, 5.44, 12.68], [0.0, 4.35, 14.21], [1.54, 7.61, 14.21], [1.54, 6.53, 15.75], [0.0, 5.44, 15.75], [0.0, 4.35, 17.29], [1.54, 7.61, 17.29], [1.54, 6.51, 18.81], [-0.0, 5.43, 18.82], [0.0, 4.32, 20.35], [1.53, 7.61, 20.34], [1.53, 6.47, 21.86], [0.0, 5.42, 21.88], [0.1, 4.25, 23.39], [1.5, 7.64, 23.35], [1.53, 10.65, 6.78], [-0.0, 9.83, 6.54], [-0.0, 8.7, 8.01], [-4.62, 7.64, 8.05], [1.54, 10.87, 9.62], [-0.0, 9.79, 9.6], [-0.0, 8.7, 11.14], [-4.62, 7.62, 11.14], [1.54, 10.88, 12.68], [-0.0, 9.79, 12.68], [0.0, 8.7, 14.21], [-4.61, 7.61, 14.21], [1.54, 10.88, 15.75], [0.0, 9.79, 15.75], [-0.0, 8.7, 17.29], [-4.61, 7.61, 17.29], [-4.62, 6.54, 18.83], [-0.0, 9.8, 18.82], [-0.01, 8.71, 20.32], [-4.62, 7.62, 20.37], [1.53, 10.88, 21.93], [-0.03, 9.83, 21.9], [-0.06, 8.48, 23.1], [-4.59, 7.6, 23.45], [4.61, 6.3, 6.78], [3.07, 5.48, 6.54], [3.08, 4.35, 8.01], [-1.54, 3.29, 8.05], [4.61, 6.52, 9.62], [3.07, 5.43, 9.6], [3.08, 4.35, 11.14], [-1.54, 3.27, 11.14], [4.61, 6.53, 12.68], [3.08, 5.44, 12.68], [3.08, 4.35, 14.21], [-1.54, 3.26, 14.21], [4.61, 6.53, 15.75], [3.08, 5.44, 15.75], [3.08, 4.35, 17.29], [-1.54, 3.26, 17.29], [4.61, 6.52, 18.83], [3.07, 5.43, 18.84], [3.08, 4.36, 20.4], [-1.54, 3.24, 20.38], [-1.54, 2.17, 21.98], [3.08, 5.45, 21.95], [3.06, 4.34, 23.56], [-1.53, 3.37, 23.46], [0.76, 4.93, 44.65], [3.52, 6.87, 44.66], [-1.79, 4.93, 44.45], [1.49, 6.81, 44.3], [1.81, 8.89, 44.08], [-0.57, 7.21, 44.08], [4.51, 5.87, 42.68], [1.38, 3.66, 42.67], [1.38, 10.07, 42.48], [-1.54, 8.0, 42.48], [-1.07, 3.91, 42.61], [3.63, 3.79, 42.54], [-0.62, 9.8, 42.58], [-2.94, 6.55, 42.89], [1.88, 6.26, 42.48], [0.75, 1.34, 42.56], [1.93, 8.93, 40.98], [0.89, 11.51, 41.08], [-2.74, 8.95, 41.08], [-0.65, 7.1, 40.98], [-1.7, 11.33, 40.79], [-1.6, 4.65, 40.55], [1.43, 6.9, 40.58], [-4.8, 9.18, 40.77], [0.87, 4.98, 40.28], [1.88, 2.41, 40.28], [5.51, 4.98, 40.28], [3.43, 6.78, 40.28], [-1.69, 8.04, 38.74], [1.39, 10.22, 38.74], [1.39, 3.69, 38.74], [4.47, 5.87, 38.74], [-0.92, 10.23, 38.74], [-2.45, 5.86, 38.75], [-0.65, 3.31, 38.74], [3.43, 4.07, 38.75], [-4.27, 8.43, 38.75], [0.9, 7.65, 38.74], [1.89, 2.41, 37.17], [0.9, 4.97, 37.18], [3.43, 6.76, 37.18], [5.51, 4.98, 37.17], [-1.69, 4.78, 36.83], [-1.69, 11.3, 36.83], [-4.76, 9.13, 36.83], [1.39, 6.96, 36.83], [0.9, 11.49, 36.49], [1.89, 8.94, 36.49], [-0.64, 7.15, 36.49], [-2.73, 8.93, 36.49], [4.47, 5.87, 34.92], [1.39, 3.69, 34.92], [1.39, 10.22, 34.92], [-1.68, 8.04, 34.92], [-0.92, 3.7, 34.92], [3.7, 3.68, 34.92], [-0.65, 9.84, 34.92], [-2.72, 6.24, 34.93], [1.88, 6.26, 34.92], [0.9, 1.13, 34.92], [1.89, 8.94, 33.35], [0.9, 11.5, 33.36], [-2.72, 8.93, 33.35], [-0.65, 7.15, 33.35], [-1.69, 11.3, 33.01], [-1.69, 4.78, 33.01], [1.39, 6.95, 33.01], [-4.76, 9.13, 33.01], [0.9, 4.97, 32.67], [1.89, 2.41, 32.67], [5.51, 4.98, 32.67], [3.43, 6.76, 32.67], [-1.73, 8.06, 31.16], [1.39, 10.28, 31.09], [1.42, 3.67, 31.13], [4.47, 5.84, 31.12], [-0.93, 10.23, 31.09], [-2.42, 5.82, 31.06], [-0.64, 3.29, 31.12], [3.44, 4.07, 31.13], [-4.31, 8.44, 31.09], [0.93, 7.67, 31.09], [1.84, 2.38, 29.63], [0.88, 5.06, 29.7], [3.44, 6.79, 29.55], [5.45, 5.0, 29.48], [-1.45, 4.59, 29.24], [-1.82, 11.39, 29.13], [-4.84, 9.22, 29.07], [1.45, 6.91, 29.23], [0.86, 11.52, 28.84], [1.92, 8.98, 28.84], [-0.7, 7.13, 28.94], [-2.74, 9.04, 28.93], [4.48, 5.77, 27.12], [1.45, 3.42, 26.43], [1.33, 10.15, 27.42], [-1.6, 8.14, 27.54], [-0.99, 3.84, 27.06], [3.51, 3.72, 27.31], [-0.66, 9.89, 27.25], [-3.12, 6.89, 26.94], [1.96, 6.2, 27.3], [0.77, 1.28, 27.22], [2.03, 8.78, 25.98], [-0.45, 7.23, 26.14], [-1.97, 5.47, 25.47], [1.4, 6.86, 25.51], [0.25, 5.18, 24.77], [2.93, 5.33, 24.93]], "relaxed_positions_A": [[-1.54, 6.3, 6.78], [-3.08, 5.48, 6.54], [-3.08, 4.35, 8.01], [-1.54, 7.64, 8.05], [-1.54, 6.52, 9.62], [-3.08, 5.43, 9.6], [-3.08, 4.35, 11.14], [-1.54, 7.62, 11.14], [-1.54, 6.53, 12.68], [-3.08, 5.44, 12.68], [3.08, 8.7, 14.21], [-1.54, 7.61, 14.21], [-1.54, 6.53, 15.75], [-3.08, 5.44, 15.75], [3.08, 8.7, 17.29], [-1.54, 7.61, 17.29], [-1.53, 6.52, 18.82], [-3.08, 5.45, 18.82], [3.08, 8.68, 20.31], [-1.54, 7.6, 20.36], [-1.52, 6.49, 21.9], [-3.09, 5.46, 21.87], [3.06, 8.44, 23.05], [-1.56, 7.59, 23.42], [-1.54, 10.65, 6.78], [-3.08, 9.83, 6.54], [-3.08, 8.7, 8.01], [4.61, 3.29, 8.05], [-1.54, 10.87, 9.62], [-3.08, 9.79, 9.6], [-3.08, 8.7, 11.14], [4.61, 3.27, 11.14], [-1.54, 10.88, 12.68], [-3.08, 9.79, 12.68], [-3.08, 8.7, 14.21], [-1.54, 11.96, 14.21], [-1.54, 10.88, 15.75], [-3.08, 9.79, 15.75], [-3.08, 8.7, 17.29], [-1.54, 11.96, 17.29], [-1.54, 10.89, 18.84], [-3.08, 9.79, 18.83], [-3.08, 8.7, 20.35], [4.61, 3.27, 20.39], [-1.56, 10.93, 22.0], [-3.07, 9.81, 21.92], [-3.09, 8.49, 23.18], [4.6, 3.32, 23.49], [1.53, 1.95, 6.78], [-0.0, 1.13, 6.54], [-0.0, 0.0, 8.01], [1.54, 3.29, 8.05], [1.54, 2.17, 9.62], [-0.0, 1.08, 9.6], [-0.0, 0.0, 11.14], [1.54, 3.27, 11.14], [1.54, 2.18, 12.68], [0.0, 1.09, 12.68], [0.0, 13.05, 14.21], [1.54, 3.26, 14.21], [1.54, 2.18, 15.75], [0.0, 1.09, 15.75], [0.0, 13.05, 17.29], [1.54, 3.26, 17.29], [1.54, 2.19, 18.85], [0.0, 1.09, 18.84], [-0.01, 0.01, 20.38], [1.54, 3.25, 20.4], [1.56, 2.2, 22.01], [0.01, 1.12, 21.96], [-0.01, 12.83, 23.24], [1.59, 3.23, 23.5], [1.53, 6.3, 6.78], [-0.0, 5.48, 6.54], [-0.0, 4.35, 8.01], [1.54, 7.64, 8.05], [1.54, 6.52, 9.62], [-0.0, 5.43, 9.6], [-0.0, 4.35, 11.14], [1.54, 7.62, 11.14], [1.54, 6.53, 12.68], [0.0, 5.44, 12.68], [0.0, 4.35, 14.21], [1.54, 7.61, 14.21], [1.54, 6.53, 15.75], [0.0, 5.44, 15.75], [0.0, 4.35, 17.29], [1.54, 7.61, 17.29], [1.54, 6.51, 18.82], [-0.0, 5.43, 18.83], [0.0, 4.33, 20.37], [1.53, 7.61, 20.35], [1.53, 6.47, 21.87], [0.01, 5.42, 21.9], [0.11, 4.26, 23.41], [1.49, 7.64, 23.35], [1.53, 10.65, 6.78], [-0.0, 9.83, 6.54], [-0.0, 8.7, 8.01], [-4.62, 7.64, 8.05], [1.54, 10.87, 9.62], [-0.0, 9.79, 9.6], [-0.0, 8.7, 11.14], [-4.62, 7.62, 11.14], [1.54, 10.88, 12.68], [0.0, 9.79, 12.68], [0.0, 8.7, 14.21], [-4.61, 7.61, 14.21], [1.54, 10.88, 15.75], [0.0, 9.79, 15.75], [0.0, 8.7, 17.29], [-4.61, 7.61, 17.29], [-4.62, 6.54, 18.83], [-0.0, 9.8, 18.82], [-0.01, 8.7, 20.33], [-4.62, 7.62, 20.38], [1.53, 10.88, 21.94], [-0.02, 9.83, 21.9], [-0.05, 8.51, 23.14], [-4.6, 7.61, 23.46], [4.61, 6.3, 6.78], [3.07, 5.48, 6.54], [3.08, 4.35, 8.01], [-1.54, 3.29, 8.05], [4.61, 6.52, 9.62], [3.07, 5.43, 9.6], [3.08, 4.35, 11.14], [-1.54, 3.27, 11.14], [4.61, 6.53, 12.68], [3.08, 5.44, 12.68], [3.08, 4.35, 14.21], [-1.54, 3.26, 14.21], [4.61, 6.53, 15.75], [3.08, 5.44, 15.75], [3.08, 4.35, 17.29], [-1.54, 3.26, 17.29], [4.61, 6.52, 18.84], [3.07, 5.43, 18.84], [3.07, 4.36, 20.41], [-1.54, 3.24, 20.38], [-1.54, 2.18, 21.99], [3.07, 5.45, 21.97], [3.06, 4.35, 23.58], [-1.54, 3.37, 23.47], [0.77, 4.93, 44.7], [3.52, 6.87, 44.7], [-1.78, 4.93, 44.5], [1.5, 6.81, 44.35], [1.82, 8.89, 44.12], [-0.56, 7.2, 44.12], [4.52, 5.87, 42.72], [1.39, 3.66, 42.72], [1.39, 10.06, 42.53], [-1.53, 8.0, 42.53], [-1.06, 3.91, 42.66], [3.64, 3.79, 42.59], [-0.61, 9.8, 42.63], [-2.93, 6.55, 42.93], [1.89, 6.26, 42.53], [0.76, 1.34, 42.6], [1.94, 8.93, 41.02], [0.9, 11.51, 41.12], [-2.73, 8.94, 41.12], [-0.64, 7.1, 41.02], [-1.69, 11.33, 40.83], [-1.59, 4.65, 40.6], [1.44, 6.9, 40.63], [-4.79, 9.18, 40.81], [0.88, 4.97, 40.33], [1.89, 2.41, 40.32], [5.52, 4.97, 40.32], [3.44, 6.78, 40.33], [-1.68, 8.04, 38.79], [1.4, 10.22, 38.79], [1.4, 3.69, 38.79], [4.48, 5.86, 38.79], [-0.91, 10.22, 38.79], [-2.44, 5.86, 38.79], [-0.64, 3.31, 38.79], [3.44, 4.07, 38.79], [-4.26, 8.43, 38.79], [0.9, 7.65, 38.79], [1.9, 2.41, 37.22], [0.91, 4.97, 37.22], [3.44, 6.76, 37.22], [5.52, 4.97, 37.22], [-1.68, 4.78, 36.88], [-1.68, 11.3, 36.88], [-4.75, 9.13, 36.88], [1.4, 6.95, 36.88], [0.9, 11.49, 36.54], [1.9, 8.94, 36.54], [-0.63, 7.15, 36.54], [-2.72, 8.93, 36.54], [4.48, 5.87, 34.97], [1.4, 3.69, 34.97], [1.4, 10.21, 34.97], [-1.67, 8.04, 34.97], [-0.91, 3.7, 34.97], [3.71, 3.68, 34.97], [-0.64, 9.84, 34.97], [-2.71, 6.24, 34.97], [1.89, 6.26, 34.97], [0.9, 1.12, 34.97], [1.9, 8.94, 33.4], [0.91, 11.49, 33.4], [-2.71, 8.93, 33.4], [-0.64, 7.15, 33.4], [-1.68, 11.3, 33.06], [-1.68, 4.78, 33.06], [1.4, 6.95, 33.06], [-4.75, 9.13, 33.06], [0.9, 4.97, 32.72], [1.9, 2.41, 32.72], [5.52, 4.97, 32.72], [3.44, 6.75, 32.72], [-1.72, 8.06, 31.2], [1.4, 10.27, 31.13], [1.43, 3.67, 31.17], [4.48, 5.84, 31.17], [-0.92, 10.23, 31.13], [-2.41, 5.82, 31.1], [-0.63, 3.28, 31.16], [3.45, 4.07, 31.16], [-4.3, 8.44, 31.13], [0.94, 7.68, 31.13], [1.84, 2.37, 29.67], [0.9, 5.06, 29.74], [3.46, 6.77, 29.57], [5.47, 4.99, 29.53], [-1.45, 4.6, 29.3], [-1.8, 11.36, 29.17], [-4.83, 9.21, 29.11], [1.45, 6.91, 29.27], [0.86, 11.51, 28.88], [1.95, 8.97, 28.88], [-0.68, 7.13, 28.97], [-2.73, 9.03, 28.96], [4.46, 5.79, 27.26], [1.45, 3.43, 26.5], [1.34, 10.15, 27.45], [-1.59, 8.14, 27.56], [-0.99, 3.86, 27.11], [3.5, 3.73, 27.38], [-0.64, 9.88, 27.29], [-3.11, 6.89, 26.99], [1.94, 6.19, 27.34], [0.78, 1.27, 27.26], [2.03, 8.78, 25.99], [-0.44, 7.23, 26.17], [-1.93, 5.45, 25.53], [1.42, 6.85, 25.53], [0.27, 5.17, 24.79], [2.94, 5.31, 24.95]], "largest_force_eV_per_A": 0.041}, "notes_on_the_results": {"warnings": ["Alone, the slab of SiC has states deep in its gap, as a face that isn't fully reconstructed does. Its bare levels, the dipole and the work may therefore be far from a real surface's, and so may the line-up where the crystals hardly bond.", "La₂Hf₂O₇'s bare levels, and so the dipole, are those of its partly filled plane, and may be far from a real surface's. So may the line-up, where the crystals hardly bond.", "The joined cell has rearranged, moving an atom of O in La₂Hf₂O₇ by 1.5 Å, and another search could end elsewhere."]}, "run_times": ["structure search with the learned potential PET-MAD and D3 (254 atoms): 1,246 s on 16 vCPUs (AMD EPYC).", "r²SCAN+rVV10 potentials and edges of a bulk crystal in our DFT code, 2 runs (2 to 22 atoms): 6 to 9 s each on 16 vCPUs (AMD EPYC, Intel Xeon).", "HSE06 band edges of a bulk crystal in our DFT code (2 atoms): 8 s on 16 vCPUs (Intel Xeon).", "HSE06 band edges of a bulk crystal in our DFT code (22 atoms): 20 s on 60 vCPUs (AMD EPYC).", "r²SCAN+rVV10 relaxation of a slab in our DFT code, 3 runs (110 to 254 atoms): 54 to 489 s each on 16 vCPUs (AMD EPYC, Intel Xeon).", "r²SCAN+rVV10 single point of a slab in our DFT code, 3 runs (110 to 254 atoms): 47 to 307 s each on 16 vCPUs (AMD EPYC)."]}